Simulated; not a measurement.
{"series": "On surfaces of AlF₃, a metal atom takes 1 THF", "what_changes": "the face or the site", "about": "These values are gathered from the members' own records, and the series may have further members that aren't given here. A pair of members is compared in the methods that have both. The methods disagree on it if two put it in opposite orders, each by more than any stated margin, and it's otherwise too close to tell if one is within that margin. Signs are counted likewise. A percentage is null where the mean size is within the margin. Agreement between methods doesn't show that they're right.", "quantities": [{"quantity": "the energy to take up the last ligand, in eV", "methods_and_checks": ["A model of a step in thermal atomic layer etching. Materials and reagents are varied systematically, so this pair needn't be a known or workable etch. Each value is the energy of its equation's right side less the left, so a large positive one is a very unfavourable step. What isn't in square brackets is a gas. Each gas is the one written molecule, though some would condense or form dimers, as those of Al and Ga do strongly. Plane-wave PAW DFT, with no zero-point terms. Learned potentials proposed the structures, r²SCAN+rVV10 converged them, and any other method is a single point on those. RPBE has no dispersion term, so can put a state that dispersion binds, as it does a large adsorbed molecule, far too high. This sort of step hasn't been checked against measurements on surfaces. With two or more ligands on the atom, one search alone can miss a far lower form. "], "members": [{"member": "α-AlF₃(01-12) at its fivefold site", "note": "[surface] + THF → [Al with 1 THF]. THF is tetrahydrofuran.", "r²SCAN+rVV10": -2.1, "HSE06-D3(BJ)": -1.89, "rev-vdW-DF2": -1.8, "RPBE": -0.72, "ωB97M-V": -2.08}, {"member": "α-AlF₃(01-12) at its sixfold site", "note": "[surface] + THF → [Al with 1 THF]. With 1 THF, 1 of the surface's own F has gone to a new site, and that state's energy includes this, on which the methods can differ much. THF is tetrahydrofuran. By a learned potential, the surface with 1 THF on its Al atom is metastable by about 0.4 eV.", "r²SCAN+rVV10": -1.86, "HSE06-D3(BJ)": -1.65, "rev-vdW-DF2": -1.6, "RPBE": -0.58, "ωB97M-V": -1.85}, {"member": "α-AlF₃(01-12) with one added AlF₃ unit", "note": "[surface] + THF → [Al with 1 THF]. With 1 THF, 1 of the surface's own F has gone to a new site, and that state's energy includes this, on which the methods can differ much. THF is tetrahydrofuran. By a learned potential, the surface with 1 THF on its Al atom is metastable by about 0.8 eV.", "r²SCAN+rVV10": -1.16, "HSE06-D3(BJ)": -0.97, "rev-vdW-DF2": -1.05, "RPBE": -0.28, "ωB97M-V": -1.18}], "agreement": {"margin": 0.03, "all methods but RPBE": {"on_each_member's_sign": {"agree": 3, "disagree": 0}, "on_each_pair's_order": {"agree": 3, "disagree": 0}}, "all methods": {"on_each_member's_sign": {"agree": 3, "disagree": 0}, "on_each_pair's_order": {"agree": 3, "disagree": 0}}, "HSE06-D3(BJ) against r²SCAN+rVV10": {"on_each_member's_sign": {"agree": 3, "disagree": 0}, "on_each_pair's_order": {"agree": 3, "disagree": 0}, "mean_difference": 0.203, "mean_absolute_difference_as_percent_of_the_mean_size": 11.9, "mean_absolute_difference_in_changes_between_members_as_percent_of_their_mean_size": 2.1}, "rev-vdW-DF2 against r²SCAN+rVV10": {"on_each_member's_sign": {"agree": 3, "disagree": 0}, "on_each_pair's_order": {"agree": 3, "disagree": 0}, "mean_difference": 0.223, "mean_absolute_difference_as_percent_of_the_mean_size": 13.1, "mean_absolute_difference_in_changes_between_members_as_percent_of_their_mean_size": 20.2}, "ωB97M-V against r²SCAN+rVV10": {"on_each_member's_sign": {"agree": 3, "disagree": 0}, "on_each_pair's_order": {"agree": 3, "disagree": 0}, "mean_difference": 0.00333, "mean_absolute_difference_as_percent_of_the_mean_size": 1.0, "mean_absolute_difference_in_changes_between_members_as_percent_of_their_mean_size": 4.3}, "RPBE against r²SCAN+rVV10": {"on_each_member's_sign": {"agree": 3, "disagree": 0}, "on_each_pair's_order": {"agree": 3, "disagree": 0}, "mean_difference": 1.18, "mean_absolute_difference_as_percent_of_the_mean_size": 69.1, "mean_absolute_difference_in_changes_between_members_as_percent_of_their_mean_size": 53.2}}}, {"quantity": "the energy for the atom to leave with its ligands, in eV", "methods_and_checks": ["A model of a step in thermal atomic layer etching. Materials and reagents are varied systematically, so this pair needn't be a known or workable etch. Each value is the energy of its equation's right side less the left, so a large positive one is a very unfavourable step. What isn't in square brackets is a gas. Each gas is the one written molecule, though some would condense or form dimers, as those of Al and Ga do strongly. Plane-wave PAW DFT, with no zero-point terms. Learned potentials proposed the structures, r²SCAN+rVV10 converged them, and any other method is a single point on those. RPBE has no dispersion term, so can put a state that dispersion binds, as it does a large adsorbed molecule, far too high. This sort of step hasn't been checked against measurements on surfaces. With two or more ligands on the atom, one search alone can miss a far lower form. "], "members": [{"member": "α-AlF₃(01-12) at its fivefold site", "note": "[Al with 1 THF] → [vacancy] + AlF₃(THF). In r²SCAN+rVV10 the vacancy can heal by 0.7 eV.", "r²SCAN+rVV10": 5.98, "HSE06-D3(BJ)": 5.44, "rev-vdW-DF2": 4.96, "RPBE": 2.71, "ωB97M-V": 5.8}, {"member": "α-AlF₃(01-12) at its sixfold site", "note": "[Al with 1 THF] → [vacancy] + AlF₃(THF). With 1 THF, 1 of the surface's own F has gone to a new site, and that state's energy includes this, on which the methods can differ much. By a learned potential, the surface with 1 THF on its Al atom is metastable by about 0.4 eV. In r²SCAN+rVV10 the vacancy can heal by 0.8 eV.", "r²SCAN+rVV10": 5.81, "HSE06-D3(BJ)": 5.27, "rev-vdW-DF2": 4.81, "RPBE": 2.66, "ωB97M-V": 5.63}, {"member": "α-AlF₃(01-12) with one added AlF₃ unit", "note": "[Al with 1 THF] → [vacancy] + AlF₃(THF). With 1 THF, 1 of the surface's own F has gone to a new site, and that state's energy includes this, on which the methods can differ much. By a learned potential, the surface with 1 THF on its Al atom is metastable by about 0.8 eV.", "r²SCAN+rVV10": 2.86, "HSE06-D3(BJ)": 2.48, "rev-vdW-DF2": 2.3, "RPBE": 0.85, "ωB97M-V": 2.75}], "agreement": {"margin": 0.03, "all methods but RPBE": {"on_each_member's_sign": {"agree": 3, "disagree": 0}, "on_each_pair's_order": {"agree": 3, "disagree": 0}}, "all methods": {"on_each_member's_sign": {"agree": 3, "disagree": 0}, "on_each_pair's_order": {"agree": 3, "disagree": 0}}, "HSE06-D3(BJ) against r²SCAN+rVV10": {"on_each_member's_sign": {"agree": 3, "disagree": 0}, "on_each_pair's_order": {"agree": 3, "disagree": 0}, "mean_difference": -0.487, "mean_absolute_difference_as_percent_of_the_mean_size": 10.0, "mean_absolute_difference_in_changes_between_members_as_percent_of_their_mean_size": 5.1}, "rev-vdW-DF2 against r²SCAN+rVV10": {"on_each_member's_sign": {"agree": 3, "disagree": 0}, "on_each_pair's_order": {"agree": 3, "disagree": 0}, "mean_difference": -0.86, "mean_absolute_difference_as_percent_of_the_mean_size": 17.6, "mean_absolute_difference_in_changes_between_members_as_percent_of_their_mean_size": 14.7}, "ωB97M-V against r²SCAN+rVV10": {"on_each_member's_sign": {"agree": 3, "disagree": 0}, "on_each_pair's_order": {"agree": 3, "disagree": 0}, "mean_difference": -0.157, "mean_absolute_difference_as_percent_of_the_mean_size": 3.2, "mean_absolute_difference_in_changes_between_members_as_percent_of_their_mean_size": 2.2}, "RPBE against r²SCAN+rVV10": {"on_each_member's_sign": {"agree": 3, "disagree": 0}, "on_each_pair's_order": {"agree": 3, "disagree": 0}, "mean_difference": -2.81, "mean_absolute_difference_as_percent_of_the_mean_size": 57.5, "mean_absolute_difference_in_changes_between_members_as_percent_of_their_mean_size": 40.4}}}, {"quantity": "the energy of the whole removal from this site, in eV", "methods_and_checks": ["A model of a step in thermal atomic layer etching. Materials and reagents are varied systematically, so this pair needn't be a known or workable etch. Each value is the energy of its equation's right side less the left, so a large positive one is a very unfavourable step. What isn't in square brackets is a gas. Each gas is the one written molecule, though some would condense or form dimers, as those of Al and Ga do strongly. Plane-wave PAW DFT, with no zero-point terms. Learned potentials proposed the structures, r²SCAN+rVV10 converged them, and any other method is a single point on those. RPBE has no dispersion term, so can put a state that dispersion binds, as it does a large adsorbed molecule, far too high. This sort of step hasn't been checked against measurements on surfaces. With two or more ligands on the atom, one search alone can miss a far lower form. "], "members": [{"member": "α-AlF₃(01-12) at its fivefold site", "note": "[surface] + THF → [vacancy] + AlF₃(THF). In r²SCAN+rVV10 the vacancy can heal by 0.7 eV.", "r²SCAN+rVV10": 3.88, "HSE06-D3(BJ)": 3.55, "rev-vdW-DF2": 3.16, "RPBE": 1.99, "ωB97M-V": 3.72}, {"member": "α-AlF₃(01-12) at its sixfold site", "note": "[surface] + THF → [vacancy] + AlF₃(THF). In r²SCAN+rVV10 the vacancy can heal by 0.8 eV.", "r²SCAN+rVV10": 3.95, "HSE06-D3(BJ)": 3.62, "rev-vdW-DF2": 3.21, "RPBE": 2.08, "ωB97M-V": 3.78}, {"member": "α-AlF₃(01-12) with one added AlF₃ unit", "note": "[surface] + THF → [vacancy] + AlF₃(THF).", "r²SCAN+rVV10": 1.7, "HSE06-D3(BJ)": 1.51, "rev-vdW-DF2": 1.25, "RPBE": 0.57, "ωB97M-V": 1.57}], "agreement": {"margin": 0.03, "all methods but RPBE": {"on_each_member's_sign": {"agree": 3, "disagree": 0}, "on_each_pair's_order": {"agree": 3, "disagree": 0}}, "all methods": {"on_each_member's_sign": {"agree": 3, "disagree": 0}, "on_each_pair's_order": {"agree": 3, "disagree": 0}}, "HSE06-D3(BJ) against r²SCAN+rVV10": {"on_each_member's_sign": {"agree": 3, "disagree": 0}, "on_each_pair's_order": {"agree": 3, "disagree": 0}, "mean_difference": -0.283, "mean_absolute_difference_as_percent_of_the_mean_size": 8.9, "mean_absolute_difference_in_changes_between_members_as_percent_of_their_mean_size": 6.2}, "rev-vdW-DF2 against r²SCAN+rVV10": {"on_each_member's_sign": {"agree": 3, "disagree": 0}, "on_each_pair's_order": {"agree": 3, "disagree": 0}, "mean_difference": -0.637, "mean_absolute_difference_as_percent_of_the_mean_size": 20.0, "mean_absolute_difference_in_changes_between_members_as_percent_of_their_mean_size": 12.9}, "ωB97M-V against r²SCAN+rVV10": {"on_each_member's_sign": {"agree": 3, "disagree": 0}, "on_each_pair's_order": {"agree": 3, "disagree": 0}, "mean_difference": -0.153, "mean_absolute_difference_as_percent_of_the_mean_size": 4.8, "mean_absolute_difference_in_changes_between_members_as_percent_of_their_mean_size": 1.8}, "RPBE against r²SCAN+rVV10": {"on_each_member's_sign": {"agree": 3, "disagree": 0}, "on_each_pair's_order": {"agree": 3, "disagree": 0}, "mean_difference": -1.63, "mean_absolute_difference_as_percent_of_the_mean_size": 51.3, "mean_absolute_difference_in_changes_between_members_as_percent_of_their_mean_size": 33.8}}}]}